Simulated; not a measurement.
{"subject": "Segregation of F to the Σ5 (210)[001] symmetric tilt boundary of Mo (bcc)", "series": ["Guests at the Σ5 (210)[001] symmetric tilt boundary of Mo (bcc), in which the guest changes", "F at the grain boundaries of Mo (bcc), in which the boundary changes", "F at the Σ5 (210)[001] symmetric tilt boundary of bcc metals, in which the host changes"], "method": "Plane-wave PAW r²SCAN, at a cutoff of 570 eV, with no spin–orbit coupling, zero-point energy or entropy. The periodic cell has 146 sites and one guest for every 0.89 nm² of the boundary, 7.0 Å from its images. Its size is fixed, and its second boundary, whose atoms are held, is 13.1 Å away. The learned potential PET-MAD proposed forms at the boundary from 94 starts. r²SCAN relaxed 9 of those forms, mostly the likeliest to be lowest. The perfect crystal, in a cell of 128 sites, was searched likewise. The starts had the guest both on sites and in holes, and an atom that it replaces goes to the perfect crystal. A guest beside a vacancy wasn't tried, and a large one may lie lower there. Relaxations ran to 0.015 eV/Å, looser than the program's default, on 4 k-points with a Gaussian smearing of 0.25 eV. Each energy is a single point on 24 k-points, at a smearing of 0.15 eV, with a search for lower electronic states, extrapolated to no smearing. In those the program solves a few k-points and interpolates to the rest, which isn't its default, and the search's trials take a coarser mesh. The other cells' meshes are about as dense. The other methods are such single points on r²SCAN's lowest structures, scaled to their own volume of Mo: PBEsol (510 eV, lengths × 0.9932) and RPBE (510 eV, lengths × 1.008). Neighbours are an element's atoms up to 1.25 times as far as its nearest. A segregation energy is a form's energy less that of the guest's lowest form in the perfect crystal, so a negative one means that the boundary binds it. Whether the guest would dissolve or precipitate isn't tested.", "known_errors": "In our tests on 14 cases in metals, twice the area moved the lowest segregation energy by 0.04 eV on average (6% of the mean size, and at most 0.20 eV), and the change in the work of separation by 0.05 eV on average (5% of the mean size, and at most 0.39 eV). Harder searches on other potentials found a form over 0.05 eV lower, in the bulk or at the boundary, in none of 40 random cases, and on the faces in 1 of 40.", "lab_check": "This sort missed its lab check, of segregation energies in metals. Differences between guests' enthalpies in one metal were off by 0.43 eV, or 139% of their measured size. The median of three of our higher-energy boundaries stood for a polycrystal. Ours is the lowest site's energy at 0 K, while a measurement is made hot, and averages over many sites.", "clean_boundary": {"method": "r²SCAN", "crystal": "bcc", "sigma": 5, "disorientation_deg": 36.87, "energy_J_m2": 2.16, "excess_volume_A": 0.24, "work_of_separation_J_m2": 4.6, "roomiest_hole_radius_A": 2.07, "roomiest_hole_radius_in_the_bulk_A": 1.76, "repeat_in_coincidence_cells": 4, "found_by": "A search of 8,089 trials on interatomic potentials, ranked by the learned PET-MAD, varied the grains' slide, the boundary's number of atoms and its repeat, at the crystal's composition. r²SCAN relaxed the lowest candidates, and this is the lowest of those that ended soundly, or the simplest that ties with it. Another form lies within 3% of its energy."}, "in_the_perfect_crystal": [{"form": "in place of Mo", "r²SCAN": {"site_without_the_guest": {"neighbours": "14 Mo at a mean 2.91 Å", "Voronoi_volume_A3": 15.6}, "guest_off_that_site_A": 1.08, "guest_to_neighbours_A": {"Mo": [2.16, 2.32, 2.32, 2.33, 2.33]}, "guest_Voronoi_volume_A3": 14.8, "largest_move_of_the_host_A": 0.09, "guest_Bader_charge_e": -0.79}}, {"form": "interstitial", "r²SCAN": {"nearest_site_of_the_clean_cell_A": 1.76, "guest_to_neighbours_A": {"Mo": [2.03, 2.03, 2.03, 2.03]}, "guest_Voronoi_volume_A3": 11.0, "largest_move_of_the_host_A": 0.28, "guest_Bader_charge_e": -0.82, "above_the_lowest_eV": 0.34}}], "at_the_boundary": [{"form": "in place of Mo, 0.3 Å from the plane", "such_places_per_nm2": 1.13, "r²SCAN": {"site_without_the_guest": {"neighbours": "8 Mo at a mean 2.70 Å", "Voronoi_volume_A3": 16.4}, "guest_off_that_site_A": 0.7, "guest_to_neighbours_A": {"Mo": [2.24, 2.24, 2.33, 2.36, 2.71, 2.75]}, "guest_Voronoi_volume_A3": 14.6, "largest_move_of_the_host_A": 0.45, "guest_Bader_charge_e": -0.82, "segregation_energy_eV": -2.69}}, {"form": "interstitial, 0.5 Å from the plane", "such_places_per_nm2": 2.25, "r²SCAN": {"nearest_site_of_the_clean_cell_A": 1.83, "guest_to_neighbours_A": {"Mo": [2.17, 2.22, 2.23, 2.24, 2.38]}, "guest_Voronoi_volume_A3": 13.3, "largest_move_of_the_host_A": 0.36, "guest_Bader_charge_e": -0.82, "segregation_energy_eV": -2.67}}, {"form": "in place of Mo, 0.3 Å from the plane", "such_places_per_nm2": 2.25, "r²SCAN": {"site_without_the_guest": {"neighbours": "9 Mo at a mean 2.73 Å", "Voronoi_volume_A3": 15.8}, "guest_off_that_site_A": 0.9, "guest_to_neighbours_A": {"Mo": [2.24, 2.25, 2.32, 2.34, 2.73, 2.74]}, "guest_Voronoi_volume_A3": 14.5, "largest_move_of_the_host_A": 0.95, "guest_Bader_charge_e": -0.82, "segregation_energy_eV": -2.67}}, {"form": "interstitial, 0.5 Å from the plane", "such_places_per_nm2": 2.25, "r²SCAN": {"nearest_site_of_the_clean_cell_A": 1.81, "guest_to_neighbours_A": {"Mo": [2.17, 2.2, 2.24, 2.25, 2.38]}, "guest_Voronoi_volume_A3": 13.3, "largest_move_of_the_host_A": 0.57, "guest_Bader_charge_e": -0.82, "segregation_energy_eV": -2.65}}, {"form": "in place of Mo, 0.3 Å from the plane", "such_places_per_nm2": 2.25, "r²SCAN": {"site_without_the_guest": {"neighbours": "9 Mo at a mean 2.75 Å", "Voronoi_volume_A3": 16.4}, "guest_off_that_site_A": 0.76, "guest_to_neighbours_A": {"Mo": [2.24, 2.24, 2.34, 2.35, 2.73, 2.76]}, "guest_Voronoi_volume_A3": 14.6, "largest_move_of_the_host_A": 0.6, "guest_Bader_charge_e": -0.82, "segregation_energy_eV": -2.63}}, {"form": "interstitial, 0.4 Å from the plane", "such_places_per_nm2": 2.25, "r²SCAN": {"nearest_site_of_the_clean_cell_A": 1.88, "guest_to_neighbours_A": {"Mo": [2.15, 2.16, 2.17, 2.18]}, "guest_Voronoi_volume_A3": 13.2, "largest_move_of_the_host_A": 0.31, "guest_Bader_charge_e": -0.82, "segregation_energy_eV": -2.54}}], "lowest_form": {"segregation_energy_eV": {"r²SCAN": -2.69, "PBEsol": -2.51, "RPBE": -2.45}, "agreement": "The methods agree on the sign. In r²SCAN, PBEsol and RPBE the boundary binds the guest. They span 0.24 eV, or 9% of the largest."}, "cohesion": {"method": "The cell is parted at the weakest cut that was found for the clean boundary (others may be as weak) by 13 Å of vacuum, with a dipole correction, and relaxed. The change in the work of separation is the guest's energy on the faces less that in its lowest form at the boundary (Rice and Wang's measure), so a positive one strengthens it and a negative one embrittles it. This is ideal brittle parting, with no plasticity, and it matters only as far as the guest gathers there. r²SCAN relaxed 7 of the potential's forms on the faces. Some places that would also draw an added Mo atom out of the perfect crystal aren't counted for an added guest.", "lab_check": "This sort passed its lab check, of the sign of a guest's effect on cohesion in metals. Most of those measurements are loose, and the size of the change is unchecked.", "with_the_guest_in_its_lowest_form_on_or_just_under_either_face": {"form": "0.6 Å beyond the outermost plane of a face, with one Mo site left empty 2.7 Å away", "r²SCAN": {"site_without_the_guest": {"neighbours": "7 Mo at a mean 2.77 Å"}, "guest_off_that_site_A": 2.7, "guest_to_neighbours_A": {"Mo": [2.16, 2.16, 2.39]}, "largest_move_of_the_host_A": 0.11, "guest_Bader_charge_e": -0.76, "change_in_work_function_eV": -0.14, "segregation_energy_eV": -5.96}, "change_in_work_of_separation_eV_per_guest": {"r²SCAN": -3.27, "PBEsol": -3.29, "RPBE": -3.38}, "at_this_coverage": {"r²SCAN": {"J_m2": -0.59, "percent_of_the_clean_work": -12.8}}, "agreement": "The methods agree on the sign. In r²SCAN, PBEsol and RPBE it lowers the work of separation of the boundary. They span 0.11 eV, or 3% of the largest.", "on_another_form": "In RPBE the change is that of another of r²SCAN's forms there, which lies lower in that method."}, "with_the_guest_left_where_that_cut_finds_it": {"form": "1.9 Å beyond the outermost plane of a face, with one Mo site left empty on the other face", "r²SCAN": {"site_without_the_guest": {"neighbours": "6 Mo at a mean 2.73 Å"}, "guest_to_neighbours_A": {"Mo": [1.88]}, "largest_move_of_the_host_A": 0.18, "guest_Bader_charge_e": -0.67, "change_in_work_function_eV": 0.62, "segregation_energy_eV": -5.79}, "change_in_work_of_separation_eV_per_guest": {"r²SCAN": -3.1, "PBEsol": -3.23, "RPBE": -3.38}, "at_this_coverage": {"r²SCAN": {"J_m2": -0.56, "percent_of_the_clean_work": -12.2}}, "agreement": "The methods agree on the sign. In r²SCAN, PBEsol and RPBE it lowers the work of this parting, which isn't the easiest. They span 0.28 eV, or 8% of the largest."}}, "structure": {"about": "The lowest form at the boundary, relaxed in r²SCAN, in Å, from the guest outwards. The boundary is normal to z.", "cell": [[12.603, 0.0, 0.0], [0.0, 7.045, 0.0], [0.0, 0.0, 26.192]], "atoms": "F 0.00 0.00 0.00; Mo -0.78 1.74 1.17; Mo 0.71 -0.41 2.09; Mo -2.11 -0.81 -0.57; Mo 2.18 -0.91 -0.07; Mo 1.00 1.75 -1.81; Mo -0.55 -0.32 -2.68; Mo 2.44 1.74 1.21; Mo -2.52 -0.38 1.99; Mo -2.21 1.78 -1.82; Mo 0.82 -3.26 0.76; Mo -0.62 -3.15 -1.35; Mo 2.67 -0.33 -2.56; Mo -0.80 -2.49 2.75; Mo -2.32 -3.11 0.73; Mo -0.79 0.33 4.09; Mo 0.98 -2.44 -3.33; Mo 0.78 2.41 3.41; Mo 2.55 -3.13 -1.33; Mo 3.86 -0.37 2.07; Mo -3.91 1.69 1.10; Mo 2.34 -2.49 2.78; Mo -3.70 -0.32 -2.67; Mo -2.17 -2.45 -3.37; Mo -0.60 2.46 -4.01; Mo 2.36 0.33 4.12; Mo -2.38 2.41 3.36; Mo 4.12 1.71 -1.72; Mo 0.97 0.36 -4.70; Mo -4.89 -0.76 -0.38; Mo 4.93 -0.76 -0.26; Mo -3.77 -3.16 -1.35; Mo 3.96 -3.18 0.75; Mo -2.17 0.37 -4.72; Mo 0.78 -1.80 4.85; Mo 2.55 2.44 -3.96; Mo -3.97 -2.50 2.74; Mo -2.37 -1.80 4.81; Mo -3.94 0.34 4.10; Mo 3.93 2.41 3.42; Mo -0.60 -1.76 -5.44; Mo 4.16 -2.46 -3.34; Mo -5.37 1.72 -1.76; Mo 5.58 1.69 1.14; Mo -5.62 -0.37 2.03; Mo -3.75 2.45 -4.02; Mo 2.56 -1.76 -5.40; Mo 4.12 0.37 -4.69; Mo 5.79 -0.33 -2.64; Mo 0.80 1.03 6.24; Mo -5.51 -3.13 0.74; Mo -0.78 3.14 5.52; Mo 3.93 -1.80 4.86; Mo 5.48 -2.49 2.76; Mo 5.71 -3.13 -1.34; Mo -2.35 1.03 6.21; Mo -5.30 -2.46 -3.36; Mo 2.37 3.14 5.55; Mo -3.75 -1.76 -5.46; Mo 5.50 0.34 4.13; Mo -5.53 2.41 3.39; Mo -0.62 1.06 -6.84; Mo 0.96 3.17 -6.11; Mo -0.76 -1.07 6.94; Mo -5.32 0.37 -4.73; Mo -2.19 3.17 -6.15; Mo 2.53 1.06 -6.80; Mo 5.70 2.45 -4.00; Mo 2.39 -1.07 6.97; Mo -3.94 3.14 5.52; Mo 3.95 1.04 6.27; Mo -5.53 -1.79 4.83; Mo 0.95 -1.04 -7.54; Mo -3.76 1.06 -6.87; Mo -2.20 -1.05 -7.56; Mo 4.12 3.17 -6.11; Mo -3.92 -1.07 6.93; Mo 5.71 -1.76 -5.43; Mo 0.81 -3.18 7.65; Mo -5.51 1.04 6.23; Mo 5.52 3.14 5.54; Mo -0.75 1.73 8.35; Mo -2.34 -3.17 7.60; Mo 4.10 -1.04 -7.52; Mo -5.33 3.17 -6.13; Mo -0.63 -3.15 -8.24; Mo 2.40 1.73 8.38; Mo 5.69 1.06 -6.82; Mo 5.53 -1.07 6.96; Mo 2.52 -3.15 -8.19; Mo 0.83 -0.34 9.09; Mo 0.93 1.75 -8.94; Mo 3.96 -3.17 7.67; Mo -5.35 -1.05 -7.56; Mo -2.32 -0.35 9.05; Mo -3.91 1.73 8.33; Mo -2.22 1.75 -8.98; Mo -3.78 -3.15 -8.27; Mo -0.64 -0.33 -9.68; Mo -5.49 -3.17 7.62; Mo 3.97 -0.34 9.12; Mo 4.09 1.75 -8.93; Mo 2.51 -0.33 -9.65; Mo -0.75 -2.47 9.73; Mo 5.54 1.73 8.37; Mo 2.41 -2.47 9.76; Mo -3.79 -0.32 -9.72; Mo 5.67 -3.15 -8.21; Mo -5.35 1.75 -8.96; Mo -5.48 -0.35 9.07; Mo 0.94 -2.45 -10.32; Mo 0.79 2.45 10.42; Mo -3.87 -2.47 9.70; Mo -2.31 2.43 10.31; Mo -2.22 -2.46 -10.35; Mo 5.66 -0.33 -9.66; Mo -0.61 2.46 -11.02; Mo 4.06 -2.46 -10.30; Mo -0.68 0.38 11.32; Mo 2.50 2.44 -10.90; Mo 5.58 -2.48 9.75; Mo 4.00 2.47 10.52; Mo 2.46 0.44 11.39; Mo -5.39 -2.46 -10.34; Mo 0.84 -1.81 11.76; Mo -5.44 2.44 10.34; Mo -3.88 0.35 11.29; Mo 0.87 0.38 -11.92; Mo -3.82 2.47 -11.11; Mo -2.29 -1.77 11.75; Mo -2.28 0.44 -11.99; Mo -0.65 -1.81 -12.36; Mo 5.63 2.45 -10.94; Mo 4.07 0.35 -11.89; Mo 4.03 -1.85 11.79; Mo 5.56 0.40 11.36; Mo 2.48 -1.77 -12.35; Mo -1.16 2.81 12.67; Mo -5.40 -1.82 11.76; Mo -3.85 -1.85 -12.38; Mo -5.37 0.40 -11.96; Mo 1.34 2.81 12.93; Mo -3.72 2.82 12.51; Mo 5.59 -1.82 -12.35; Mo 3.91 2.82 13.09; Mo -6.21 2.73 12.80"}, "run_times": ["relaxations with the learned potential PET-MAD, which propose the guest's sites, 4 runs (128 to 146 atoms): 80 to 432 s each on 16 vCPUs (AMD EPYC, Intel Xeon).", "r²SCAN relaxation, 3 runs (128 to 129 atoms): 215 to 326 s each on 8 vCPUs (AMD EPYC).", "r²SCAN relaxation, in which at least one calculation stopped for want of memory: 594 s on 8 vCPUs (AMD EPYC).", "r²SCAN relaxation, 16 runs (129 to 147 atoms): 245 to 3,393 s each on 16 vCPUs (AMD EPYC, Intel Xeon).", "r²SCAN single point, with a search for lower electronic states, in the DFT code, 4 runs (128 to 146 atoms): 343 to 1,507 s each on 16 vCPUs (AMD EPYC).", "PBEsol stresses of the perfect crystal, for its lattice, in the DFT code (1 atoms): 5 s on 16 vCPUs (AMD EPYC).", "PBEsol single point, with a search for lower electronic states, in the DFT code, 6 runs (128 to 146 atoms): 28 to 48 s each on one H200.", "RPBE stresses of the perfect crystal, for its lattice, in the DFT code (1 atoms): 4 s on 16 vCPUs (AMD EPYC).", "RPBE single point, with a search for lower electronic states, in the DFT code, 6 runs (128 to 146 atoms): 18 to 43 s each on one H200.", "r²SCAN relaxation, 9 runs (146 to 147 atoms): 18 to 33 s each on one H200.", "r²SCAN single point, with a search for lower electronic states, in the DFT code, 9 runs (146 to 147 atoms): 54 to 124 s each on one H200.", "r²SCAN relaxation, 2 runs (146 atoms): 16 to 32 s each on one H100.", "r²SCAN single point, with a search for lower electronic states, in the DFT code (146 atoms): 94 s on one H100.", "PBEsol single point, with a search for lower electronic states, in the DFT code (146 atoms): 48 s on one H100.", "RPBE single point, with a search for lower electronic states, in the DFT code (146 atoms): 61 s on one H100."]}